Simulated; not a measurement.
{"what": "One Xe atom of 25 eV hits GaN(0001), with three Cl for every four top Ga atoms, along the normal, as an ion from a plasma would", "aimed_at": "point 1 of an evenly scattered sequence", "series": "Other records change one of the energy, the projectile, the angle, the aim and the surface.", "method": "Born–Oppenheimer dynamics on r²SCAN forces from plane-wave PAW DFT in VASP, at a cutoff of 400 eV, with the PAW files N_GW_new, Ga_d_GW, H_GW, Cl_h and Xe_GW, the Γ point, Gaussian smearing of 0.08 eV and no dipole correction. Our script moved the atoms by velocity Verlet, with a varying time step. The slab was relaxed in r²SCAN, to forces of 0.03 eV/Å, and starts at rest, with no thermal or zero-point motion. The Xe arrives as a neutral atom with 25 eV far from the surface, and stands for an ion that has been neutralised on its way in. The atoms at the slab's back are on weak springs, with friction and a mass of at least 16 daltons, so that they take up the shock as a deep solid would. Atoms over 4.1 Å to the side of the first contact have a weaker friction, which takes up what would have spread sideways, unless the projectile has touched them or they're off their sites. Spin-polarised states are tried as atoms come loose. They're also tried every 70 steps while a bond is broken. From 382 fs on, up to 32 more trials come every four steps while a recoil of B, C, N, O, S, Se, Mo or W that has been torn from its bonds has no moment, or has come back with a high spin (when a lower one is tried), and up to 20 of them every ten steps while a bond is broken and there's no spin. A torn recoil counts as loose. If a trial's state is lower, and the atom or group that gains the moment is loose, that gets the difference back as motion, having been pulled back by too high a state. Otherwise the difference is lost. Whatever comes clear of the slab is taken out of the cell, and its energy is corrected for the rest of its way by calculating it and the slab apart. The run ends 60 fs after the last atom had 1 eV or was on its way out, or at a limit of time or steps. It goes on for up to 510 fs after the hardest collision while a halogen, or a projectile heavier than He, is driven in and most of the energy is potential, since it may then rebound. If a bond has changed, an atom other than H is over 2 Å from its place, or the slab has gained or lost an atom, it's then relaxed with its back held, which is a sudden quench.", "surface": "The slab was cut from the bulk crystal, with 4 bilayers, and H on three in four of the back's N atoms, which fills its bands. The lowest 2 bilayers and those H are held. The best arrangements from annealing with the learned potential PET-MAD-S were at most 0.01 eV lower in DFT. The slab is undoped, so the field of the crystal's spontaneous polarisation isn't screened by carriers. In the pattern that was calculated for this cell, two Cl in three lean into uneven bridges. For this impact it was thickened by 5.1 Å of its crystal. The cell is Ga₇₂Cl₉N₇₂H₉, over 105 Å², and 16.7 Å thick. Here only 33 atoms count as its back, and the rest are free.", "known_errors": "This is one trajectory, and no yield or mean. The first collision changes smoothly with the aim and the energy, but what leaves and what damage stays can change wholly with a shift of a few tenths of an Å, as a real surface's vibrations would bring. The surface is undamaged, where one under a plasma is soon disordered. The electrons stay in their ground state, so an ion's neutralisation energy and any heating of the electrons are left out. Along the part of its path that lies no more than 1 Å outside the slab, Lindhard and Scharff's formula puts the projectile's loss to them at 1.3 eV (5% of its energy), which is only a rough guide for so slow an atom, and ignores the slab's gap, which should lessen it. The usual cells' sizes and frictions were tested with the learned potential NEP89 and a ZBL repulsion, on 780 impacts of Ar at 25 to 75 eV on 13 surfaces, against cells of about 800 to 1,500 atoms, which for the amorphous ones were wider but no deeper. The projectile's fate was the same in 97%, and the energy that it kept differed by a mean 0.4% of the impact's. Where either cell lost an atom off its top, both lost as many in about 70%. The counts of broken bonds differed by 28% of their mean. This sort of impact hasn't been checked against measurements.", "depths": "Depths count down from the host's top, which is the highest atom of its own elements in the slab at rest, outside any loose molecule, and are negative above that. Bonds are judged by distance.", "first_atoms_near_the_line_of_flight_in_r²SCAN": [{"atom": "Cl", "depth_Å": -1.84, "off_the_line_by_Å": 1.42, "bonded_to": "2 Ga", "its_shortest_bond_Å": 2.31, "Bader_charge_e": -0.6}, {"atom": "Ga", "depth_Å": 0.09, "off_the_line_by_Å": 0.16, "bonded_to": "1 Cl and 3 N", "its_shortest_bond_Å": 1.94, "Bader_charge_e": 1.62}, {"atom": "N", "depth_Å": 0.66, "off_the_line_by_Å": 1.7, "bonded_to": "4 Ga", "its_shortest_bond_Å": 1.94, "Bader_charge_e": -1.56}, {"atom": "N", "depth_Å": 0.73, "off_the_line_by_Å": 1.89, "bonded_to": "4 Ga", "its_shortest_bond_Å": 1.94, "Bader_charge_e": -1.57}], "outcome_in_r²SCAN": "The Xe is reflected, and keeps 3.14 eV (12.5% of its energy). Nothing else leaves within 522 fs. Once relaxed, atoms of the slab that have moved by over 1 Å: 7 Cl (the deepest began 1.8 Å above the host's top). The furthest move is 3.19 Å. Bonds between its remaining atoms that are broken: 6 Ga–Cl. New ones: 8 Ga–Cl (2.18 to 2.65 Å). That is only a rearrangement, within 0.2 eV of the untouched slab's energy.", "the_trajectory_in_r²SCAN": {"fs": 522, "steps": 192, "the_projectile's_greatest_depth_Å": -1.1, "its_closest_approaches_Å": {"Cl": 2.3, "Ga": 2.05, "N": 2.54}, "what_came_clear": [{"what": "Xe", "through": "the top", "clear_after_fs": 463, "kinetic_energy_far_away_eV": 3.14, "degrees_from_the_normal": 7, "turned_by_degrees": 173, "cost_of_the_rest_of_its_way_when_taken_out_eV": 0.03}], "greatest_kinetic_energy_of_one_of_the_slab's_atoms_eV": {"N": {"in_the_trajectory": 0.55, "from_a_head-on_collision_of_two_free_atoms": 8.71}, "Ga": {"in_the_trajectory": 4.91, "from_a_head-on_collision_of_two_free_atoms": 22.65}, "Cl": {"in_the_trajectory": 4.32, "from_a_head-on_collision_of_two_free_atoms": 16.74}}, "where_the_energy_is_at_the_end_eV": {"the_motion_of_all_that_left": 3.14, "the_motion_of_all_that_stayed": 7.12, "potential_energy": 6.81, "taken_up_by_friction": 8.06, "lost_by_the_total's_error": -0.13}, "some_steps": {"columns": ["fs", "the projectile's depth, Å", "its kinetic energy, eV", "its nearest atom, Å", "the slab's kinetic energy, eV", "the potential energy, eV"], "rows": [[1.3, -5.67, 25.04, "Cl 4.09", 0.0, -0.04], [11.6, -5.05, 24.98, "Cl 3.51", 0.0, 0.01], [22.3, -4.4, 24.45, "Cl 2.94", 0.01, 0.53], [33.1, -3.77, 22.12, "Cl 2.48", 0.27, 2.6], [46.7, -3.05, 16.09, "Cl 2.31", 3.09, 5.81], [62.3, -2.36, 11.87, "Ga 2.55", 5.29, 7.84], [78.9, -1.73, 7.6, "Ga 2.10", 8.64, 8.71], [87.4, -1.49, 4.36, "Ga 2.06", 9.49, 11.08], [154.3, -1.18, 0.26, "N 2.81", 8.81, 15.04], [275.0, -2.71, 2.07, "Cl 2.86", 9.26, 9.75], [381.7, -4.55, 2.67, "Cl 2.97", 8.51, 8.37], [440.6, -5.78, 3.17, "Cl 3.85", 8.94, 6.52], [482.7, null, null, null, 6.9, 7.66]]}}, "the_hardest_collision": {"about": "The step with the greatest force on the projectile, before anything had left. Its potential energy counts from the slab at rest and the projectile far away, and is a single point in each method on r²SCAN's structures.", "fs": 87.4, "depth_Å": -1.49, "nearest_atom": "Ga", "distance_Å": 2.06, "r²SCAN_force_eV_per_Å": 14.9, "the_projectile's_kinetic_energy_eV": 4.36, "potential_energy_eV": {"r²SCAN": 11.08, "r²SCAN+rVV10": 10.64, "PBEsol": 9.83, "RPBE": 12.15}, "the_methods'_spread": "2.32 eV, which is 9% of the impact's energy"}, "afterwards": {"about": "The slab was relaxed in r²SCAN to forces of 0.05 eV/Å, which can leave a few tenths of an eV of strain. The lasting energy is that of this slab, and of each atom or group that was taken out, relaxed and at rest, over the untouched slab's and the free projectile's. The other methods' are single points on r²SCAN's structures.", "lasting_energy_eV (negative is downhill)": {"r²SCAN": 0.0, "r²SCAN+rVV10": 0.0, "PBEsol": 0.02, "RPBE": -0.02}, "methods_on_its_sign": "too near zero to tell", "starting_places_with_no_like_atom_within_1_Å": "7 Cl", "the_furthest_moves_of_over_1_Å": ["Cl from 0.47 -1.34 1.84 to 3.24 -2.92 1.84", "Cl from 2.62 -4.45 2.10 to 4.23 -6.06 1.82", "Cl from 0.51 4.93 1.80 to 2.59 4.32 2.10", "Cl from -1.69 -3.80 1.80 to -0.20 -2.84 2.11", "Cl from -2.21 1.53 2.10 to -2.31 0.29 1.85", "Cl from 3.76 -0.70 1.84 to 4.21 0.33 1.79", "Cl from 1.55 1.83 1.84 to 0.97 0.93 1.85"]}, "starting_structure": {"about": "36 atoms at and beneath the first contact, relaxed in r²SCAN. All places are in Cartesian Å, with x and y from the aim, and z from the host's top. The line of flight crosses x = y = 0 at z = 4.09.", "cell": [[-5.503, 9.531, 0.0], [-11.006, 0.0, 0.0], [0.0, 0.0, 30.7]], "r²SCAN_gap_on_these_k-points_eV": 2.55, "atoms": ["Cl -2.21 1.53 2.10", "Cl 0.47 -1.34 1.84", "Cl 1.55 1.83 1.84", "Cl 3.76 -0.70 1.84", "Cl -1.69 -3.80 1.80", "Cl -4.04 -1.34 1.80", "Ga 0.18 3.14 0.00", "Ga 0.02 -3.19 0.00", "Ga -2.62 1.54 -0.04", "Ga 2.87 -1.62 -0.08", "Ga 0.11 -0.12 -0.09", "Ga 2.78 1.53 -0.09", "Ga -2.77 -1.63 -0.12", "N -0.75 1.53 -0.66", "N 1.88 -3.18 -0.66", "N 4.64 1.45 -0.66", "N -3.58 3.11 -0.68", "N -0.93 -1.65 -0.73", "N 1.99 3.20 -0.74", "N -3.61 0.01 -0.75", "N -0.88 4.63 -0.75", "N 1.92 -0.07 -0.77", "N -3.58 -3.25 -0.79", "Ga -0.81 1.53 -2.64", "Ga 1.92 -3.23 -2.64", "Ga -3.59 -0.04 -2.68", "Ga -0.86 -1.65 -2.69", "Ga 1.94 3.14 -2.69", "Ga 1.93 -0.06 -2.71", "N -2.64 1.54 -3.31", "N 0.08 -0.07 -3.32", "N 0.10 3.11 -3.33", "N 0.09 -3.23 -3.32", "N 2.84 1.54 -3.33", "N 2.85 -1.66 -3.33", "N -2.68 -1.63 -3.35"]}, "run_times": ["r²SCAN relaxation in VASP (162 atoms): 3,050 s on 32 vCPUs (AMD EPYC).", "single points of a free atom or molecule in VASP, in several spin states (r²SCAN) (1 atoms): 139 s on 16 vCPUs (AMD EPYC).", "a leg of a r²SCAN trajectory in VASP, 4 runs (163 atoms): 1,898 to 7,648 s each on 32 vCPUs (AMD EPYC).", "r²SCAN relaxation in VASP, after an impact (162 atoms): 3,289 s on 32 vCPUs (Intel Xeon).", "single points in VASP (r²SCAN, r²SCAN+rVV10, PBEsol, RPBE), 3 runs (162 to 163 atoms): 403 to 1,422 s each on 32 vCPUs (AMD EPYC).", "single points of a free atom or molecule in VASP, in several spin states (r²SCAN, r²SCAN+rVV10, PBEsol, RPBE) (1 atoms): 111 s on 16 vCPUs (AMD EPYC).", "r²SCAN single point in VASP, with Bader's charges by critic2 (162 atoms): 350 s on 32 vCPUs (AMD EPYC)."]}